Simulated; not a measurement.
{"title": "Ordered monolayers of R–PO(OH)₂ (R = dodecyl) on bare Cu(100)", "method": "Plane-wave PAW DFT in VASP 6.6.1, at 0 K with no vibrations. rev-vdW-DF2 relaxed the structures, and r²SCAN+rVV10, optB88-vdW and BEEF-vdW are single points on those. The three vdW-DFs use VASP's recommended PAW datasets at 500 eV, and r²SCAN+rVV10 harder ones at 600 eV. The single points have real-space projectors, a dipole correction and on a metal a finer mesh of k-points than the relaxations. Smearing is Gaussian, of 0.15 eV on a metal and otherwise 0.03, and energies are extrapolated to none. At each density, rigid molecules with extended chains were packed from random starts, the learned potential PET-MAD-S with D3 relaxed and varied the best of those, and DFT relaxed the lowest few. The free molecule is the lowest of up to four conformers, with its chain extended.", "known_errors": "This kind of calculation missed our marks against measured monolayers, each of which was compared at its measured density, or else at the one with the lowest energy per molecule. For 33 layers the change of work function was off by 0.5 to 0.6 eV (69 to 87%, by the functional), mostly too negative, which is about as poor as guessing one value. Only 8 of those were measured from a clean face, and there rev-vdW-DF2 was off by 0.4 eV (56%). The tilts of 22 were off by 23° (109%), mostly too large. The thicknesses of 13 were off by 18%, and the densities of 18 by 19%, both mostly too small. The energies are unchecked. A second, harder search of 55 random layers found a packing over 0.1 eV lower for 3 of them, by up to 0.3 eV (16%). It moved their changes of work function, which depend strongly on the packing, by about 0.14 eV (12%) on average, and by up to 1.6 eV. Finer k-points moved 16 layers' energies by at most 0.02 eV (0.3% on average). The layer is a perfect crystal with at most three molecules in its cell, on a flat face. So small a cell can space the heads unevenly, which overstates a layer's crowding. A real layer has disordered chains, domains and pinholes, and may rebuild the face, as thiolates do on Cu, Ag and Au by binding adatoms. The search started from the stated form of the head, with acidic protons free to move, so another form may be lower. No barrier to forming the layer, or to its falling apart, was calculated. The energies leave out the entropy that a gas loses on binding, and any solvent, so they don't by themselves say which density forms. ", "face": {"name": "bare Cu(100)", "made": "The slab was cut from the bulk crystal, with 4 atomic layers. The lowest 2 are held at the bulk's places. It keeps the lattice constants of r²SCAN+rVV10, and was relaxed again in each layer's own cell."}, "molecule": {"formula": "C₁₂H₂₇O₃P", "smiles": "OP(=O)(O)CCCCCCCCCCCC", "R": "dodecyl"}, "equation": "R–PO(OH)₂ → RPO₃* + H₂", "notation": "* marks what is on the face, and a negative energy is downhill from the clean face and the gas. A tilt is from the face's normal, and the thickness runs from the clean face's highest atom to each molecule's highest, both other than H, and is averaged over the cell's molecules. The change of work function is that of the vacuum level over the face, against that under the slab.", "layers": [{"molecules_per_nm²": 5.26, "area_per_molecule_Å²": 19.0, "molecules_in_the_cell": 2, "k_points": "8×6", "energy_of_the_equation_per_molecule_eV": {"rev-vdW-DF2": -1.26, "r²SCAN+rVV10": -1.72, "optB88-vdW": -1.83, "BEEF-vdW": -0.34}, "energy_per_area_in_rev-vdW-DF2_eV_per_nm²": -6.6, "change_of_work_function_eV": {"rev-vdW-DF2": 0.32, "r²SCAN+rVV10": 0.45, "optB88-vdW": 0.41, "BEEF-vdW": 0.57}, "work_function_of_the_clean_slab_eV": {"rev-vdW-DF2": 4.81, "r²SCAN+rVV10": 4.66, "optB88-vdW": 4.83, "BEEF-vdW": 4.73}, "tilt_of_each_tail_degrees": [28, 30], "thickness_Å": 16.0, "gauche_bonds_within_the_cell's_tails": 0, "each_molecule's_bonds_to_the_face_Å": ["O–Cu 1.97, O–Cu 1.99, O–Cu 2.05, O–Cu 2.06, O–Cu 2.16", "O–Cu 1.91, O–Cu 1.93, O–Cu 2.03, O–Cu 2.05"], "packings_relaxed_with_the_potential": 78, "DFT's_other_packings_above_it_eV_per_molecule": [0.03, 0.03]}, {"molecules_per_nm²": 4.51, "area_per_molecule_Å²": 22.2, "molecules_in_the_cell": 2, "k_points": "5×7", "energy_of_the_equation_per_molecule_eV": {"rev-vdW-DF2": -1.91, "r²SCAN+rVV10": -2.34, "optB88-vdW": -2.45, "BEEF-vdW": -1.32}, "energy_per_area_in_rev-vdW-DF2_eV_per_nm²": -8.6, "change_of_work_function_eV": {"rev-vdW-DF2": -0.03, "r²SCAN+rVV10": 0.07, "optB88-vdW": 0.0, "BEEF-vdW": 0.22}, "work_function_of_the_clean_slab_eV": {"rev-vdW-DF2": 4.81, "r²SCAN+rVV10": 4.65, "optB88-vdW": 4.85, "BEEF-vdW": 4.73}, "tilt_of_each_tail_degrees": [34, 36], "thickness_Å": 15.2, "gauche_bonds_within_the_cell's_tails": 0, "each_molecule's_bonds_to_the_face_Å": ["O–Cu 1.90, O–Cu 1.92, O–Cu 1.95, O–Cu 2.14", "O–Cu 1.90, O–Cu 1.94, O–Cu 1.95, O–Cu 2.06"], "packings_relaxed_with_the_potential": 80, "DFT's_other_packings_above_it_eV_per_molecule": [0.14, 0.17]}, {"molecules_per_nm²": 3.94, "area_per_molecule_Å²": 25.4, "molecules_in_the_cell": 1, "k_points": "8×9", "energy_of_the_equation_per_molecule_eV": {"rev-vdW-DF2": -2.2, "r²SCAN+rVV10": -2.61, "optB88-vdW": -2.73, "BEEF-vdW": -1.68}, "energy_per_area_in_rev-vdW-DF2_eV_per_nm²": -8.7, "change_of_work_function_eV": {"rev-vdW-DF2": -0.08, "r²SCAN+rVV10": -0.01, "optB88-vdW": 0.0, "BEEF-vdW": 0.18}, "work_function_of_the_clean_slab_eV": {"rev-vdW-DF2": 4.82, "r²SCAN+rVV10": 4.66, "optB88-vdW": 4.84, "BEEF-vdW": 4.73}, "tilt_of_each_tail_degrees": [43], "thickness_Å": 13.9, "gauche_bonds_within_the_cell's_tails": 0, "each_molecule's_bonds_to_the_face_Å": ["O–Cu 1.94, O–Cu 1.95, O–Cu 1.98, O–Cu 1.98"], "packings_relaxed_with_the_potential": 80, "DFT's_other_packings_above_it_eV_per_molecule": [0.0]}], "between_the_densities": {"molecules_per_nm²_with_the_lowest_energy_per_molecule": {"rev-vdW-DF2": 3.94, "r²SCAN+rVV10": 3.94, "optB88-vdW": 3.94, "BEEF-vdW": 3.94}, "one_density_is_within_0.05_eV_of_the_lowest_in_every_method": true, "energy_of_each_added_molecule_eV": {"from 3.94 to 4.51 per nm²": {"rev-vdW-DF2": 0.1, "r²SCAN+rVV10": -0.4, "optB88-vdW": -0.5, "BEEF-vdW": 1.2}, "from 4.51 to 5.26 per nm²": {"rev-vdW-DF2": 2.7, "r²SCAN+rVV10": 2.0, "optB88-vdW": 1.9, "BEEF-vdW": 5.6}}, "note": "An added molecule's energy is a small difference between two layers, which magnifies their errors several times."}, "structure_of_one_layer": {"molecules_per_nm²": 3.94, "cell_Å": [[2.518, 5.035, 0.0], [-5.035, 0.0, 0.0], [0.0, 0.0, 42.0]], "atoms_Å": ["Cu -1.26 1.26 1.00 held", "Cu 0.00 2.52 2.78 held", "Cu 1.25 3.78 4.64", "Cu -0.03 -0.06 6.46", "Cu -1.26 3.78 1.00 held", "Cu -2.52 0.00 2.78 held", "Cu -1.24 1.26 4.64", "Cu -0.02 2.58 6.48", "Cu -3.78 1.26 1.00 held", "Cu -2.52 2.52 2.78 held", "Cu -1.26 3.77 4.64", "Cu -2.51 -0.01 6.44", "Cu 1.26 3.78 1.00 held", "Cu 0.00 0.00 2.78 held", "Cu -3.78 1.26 4.63", "Cu -2.51 2.53 6.44", "O -4.73 -0.04 8.36", "P -3.96 1.24 8.74", "O -2.57 1.25 7.96", "O -4.73 2.54 8.41", "C -3.51 1.18 10.48", "C -2.58 2.32 10.92", "C -2.02 2.07 12.32", "C -1.08 3.16 12.81", "C -0.47 2.85 14.18", "C 0.48 3.93 14.68", "C 1.09 3.61 16.04", "C 2.04 4.68 16.57", "C 2.65 4.34 17.93", "C 3.59 5.42 18.46", "C 4.18 5.09 19.83", "C 5.10 6.18 20.36", "H -4.44 1.15 11.07", "H -3.01 0.20 10.60", "H -3.13 3.28 10.88", "H -1.75 2.42 10.19", "H -1.49 1.09 12.32", "H -2.86 1.95 13.04", "H -0.26 3.29 12.07", "H -1.61 4.13 12.85", "H 0.06 1.88 14.13", "H -1.29 2.71 14.91", "H -0.05 4.90 14.74", "H 1.29 4.08 13.94", "H 1.63 2.64 15.98", "H 0.28 3.45 16.78", "H 2.85 4.85 15.83", "H 1.50 5.65 16.64", "H 3.19 3.38 17.85", "H 1.83 4.17 18.66", "H 4.41 5.59 17.74", "H 3.04 6.39 18.53", "H 3.35 4.92 20.55", "H 4.73 4.13 19.77", "H 5.53 5.92 21.34", "H 5.94 6.37 19.67", "H 4.56 7.14 20.48"]}, "run_times": ["rev-vdW-DF2 relaxation of a molecule in VASP, with the learned potential PET-MAD-S choosing the steps, 4 runs (43 atoms): 391 to 605 s each on 32 vCPUs (AMD EPYC, Intel Xeon).", "single points of a molecule in VASP, in rev-vdW-DF2, optB88-vdW, BEEF-vdW (43 atoms): 412 s on 32 vCPUs (AMD EPYC).", "single points of a molecule in VASP, in r²SCAN+rVV10 (43 atoms): 683 s on 32 vCPUs (AMD EPYC).", "rev-vdW-DF2 relaxation of a molecule in VASP, with the learned potential PET-MAD-S choosing the steps (2 atoms): 160 s on 8 vCPUs (AMD EPYC).", "single points of a molecule in VASP, in rev-vdW-DF2, optB88-vdW, BEEF-vdW (2 atoms): 206 s on 8 vCPUs (AMD EPYC).", "single points of a molecule in VASP, in r²SCAN+rVV10 (2 atoms): 183 s on 8 vCPUs (AMD EPYC).", "search over packings with the learned potential PET-MAD-S and D3, 2 runs (106 to 110 atoms): 588 to 762 s each on 32 vCPUs (AMD EPYC).", "rev-vdW-DF2 relaxation in VASP, with the learned potential PET-MAD-S choosing the steps, 10 runs (57 to 110 atoms): 1,028 to 5,144 s each on 32 vCPUs (AMD EPYC, Intel Xeon).", "rev-vdW-DF2 relaxation in VASP, with the learned potential PET-MAD-S choosing the steps, 7 runs (16 to 28 atoms): 561 to 1,315 s each on 16 vCPUs (AMD EPYC, Intel Xeon).", "single points in VASP, in rev-vdW-DF2, optB88-vdW, BEEF-vdW, 3 runs (57 to 110 atoms): 1,806 to 3,020 s each on 32 vCPUs (AMD EPYC).", "single points in VASP, in r²SCAN+rVV10, 6 runs (16 to 110 atoms): 1,083 to 4,048 s each on 32 vCPUs (AMD EPYC, Intel Xeon).", "single points in VASP, in rev-vdW-DF2, with spin, 3 runs (57 to 110 atoms): 804 to 1,244 s each on 32 vCPUs (AMD EPYC, Intel Xeon).", "single points in VASP, in rev-vdW-DF2, optB88-vdW, BEEF-vdW, 3 runs (16 to 28 atoms): 1,847 to 3,176 s each on 16 vCPUs (AMD EPYC).", "search over packings with the learned potential PET-MAD-S and D3 (57 atoms): 328 s on 16 vCPUs (AMD EPYC)."]}